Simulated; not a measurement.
{"formula": "Fr2UO2S2", "space_group": "C2/m", "property": "effective masses", "method": {"name": "r²SCAN+rVV10 without spin–orbit coupling or phonons, as the bare bands' conductivity masses, averaged over each edge's carriers at 300 K", "program": "The DFT code and BoltzTraP2 26.3.1"}, "notes": ["A carrier's mass is the harmonic mean over directions.", "The distance to the next band is the least at one k-point, among the states within 0.1 eV of the edge.", "Values are capped at 50 mₑ. A heavier mass is only rough, and the interpolation's noise can make it far too light.", "In reality an actinide's 5f bands are much changed by spin–orbit coupling and by correlation, which are left out, so the figures for any edge that is made of them are only a rough guide.", "Coordinates of k are in the reciprocal axes of the conventional cell.", "The remaining notes are on the crystal's structure and ground state.", "Nearly all the compounds of Fr from which the hull is built are copies of like elements' compounds, so a missing competing phase is likelier than usual.", "The gap in r²SCAN+rVV10 is typically 20 to 30% too narrow, by our tests.", "With spin–orbit coupling a gap in r²SCAN+rVV10 is usually too narrow, so it needn't be nearer the real one than the gap without."], "caution": "Some of these results are doubtful; see the notes after them.", "structure": {"cell": {"a": 13.663, "b": 4.139, "c": 7.924, "beta": 118.46}, "sites": [["Fr", "4i", 0.1751, 0, 0.686], ["U", "2a", 0, 0, 0], ["O", "4i", 0.1468, 0, 0.0607], ["S", "4i", 0.4617, 0, 0.7512]], "relaxed_in": "r²SCAN+rVV10", "starting_structure": "a guess, made by putting other elements into another crystal's structure, with its cell estimated from like compounds, by learned potentials and a fit to DFT's volumes"}, "values": {"electron_mass_mₑ": 9.7, "electron_masses_by_direction_mₑ": {"along b": 3.4, "at 20° from c": "over 50", "at 20° from the normal to the bc plane": "over 50"}, "electron_density_of_states_mass_mₑ": 22, "effective_density_of_conduction_states_at_300_K_per_cm3": 2.6e+21, "conduction_bottom_at": "zone-boundary point k = (1, 0, 0)", "distance_to_the_next_conduction_band_eV": 0.0, "hole_mass_mₑ": 3.0, "hole_masses_by_direction_mₑ": {"at 5° from a": 1.8, "along b": 3.2, "at 5° from the normal to the ab plane": 9.2}, "hole_density_of_states_mass_mₑ": 4.9, "effective_density_of_valence_states_at_300_K_per_cm3": 2.7e+20, "valence_top_at": "Γ", "distance_to_the_next_valence_band_eV": 0.01}, "ground_state": {"method": "r²SCAN+rVV10", "program": "dft", "energy_above_hull_meV_per_atom": 0, "magnetic_order": "none"}, "notes_on_the_results": {"notes": ["Electrons, whose edge lies at the zone-boundary point k = (1, 0, 0): 3.41 mₑ along b, 94 at 20° from c and 220 at 20° from the normal to the bc plane, with a harmonic mean of 9.71. Their density-of-states mass, with all bands and valleys, is 21.8 mₑ. At the edge's own wavevector, the next band lies 0.07 eV higher. Among the states within 0.1 eV of the edge, that vertical distance falls to zero.", "HSE06 puts the conduction bottom at zone-boundary point k = (0.5, 0.5, −0.5), so the electrons' masses may differ from these.", "With spin–orbit coupling the valence top is at the zone-boundary point k = (0, 0, 0.5), so the holes' masses may differ from these.", "A check of the slopes at some points suggests that the interpolation makes the electrons about 8% too heavy."], "on_the_method": {"known_error": "We have no test on bands as narrow as its electrons' and holes', whose masses depend strongly on the functional, and whose real carriers often hop as small polarons."}}, "run_times": {"this_property": ["r²SCAN+rVV10 single point with band energies (7 atoms, 48 k-points, bands at 85 k-points): 40 s on 4 vCPUs (Intel Xeon).", "r²SCAN+rVV10 single point with band energies, 4 runs (7 atoms, 48 k-points): from 10 s (bands at 299 k-points) to 34 s (bands at 320 k-points) on 16 vCPUs, summing to 66 s.", "BoltzTraP2, band interpolation and Boltzmann transport (7 atoms, 7 bands, 610 irreducible k-points): 8 s on 4 vCPUs (Intel Xeon).", "Together these used 21 vCPU-minutes."]}}